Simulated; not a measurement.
{"material": "I4₁/amd BaCu₂O₂(112) on Fm-3m CeO₂(111)", "family": "junctions of semiconductors and insulators", "design": {"substrate": "CeO2", "film": "BaCu2O2", "fit": 1}, "method": "One abrupt interface between two stoichiometric slabs in vacuum, at 0 K, with the film strained to the substrate. Indices are on the axes of each space group's standard setting. Each crystal was relaxed beforehand in r²SCAN+rVV10 in VASP. The learned potential PET-MAD ranked its faces and endings, and with D3 chose the arrangement, and but for magnetic metals and some other magnets set the film's thinning and inner displacements and each slab's far face, which DFT holds as they are. r²SCAN+rVV10 in our DFT code (PAW, 480 eV, dipole correction) relaxed up to 6 Å on each side of the interface, and the same atoms of each slab alone, for up to three pairs of endings. The values are those of the pair with the highest work of separation less the cost of its two cuts, which is the potential's less what the bare slabs gain in DFT. Band edges are those of the unstrained bulk crystals in HSE06, plus any spin–orbit shift from r²SCAN in VASP, lined up by the atoms' potentials in each slab's middle, and followed to the interface along any field there.", "check_against_measurements": {"summary": "The valence offsets were compared with published measurements on 103 pairs, whatever face was measured, and the conduction offsets on 40, many of them derived from measured gaps. They were 0.91 and 0.93 eV off (root mean square). Half of the valence offsets were within 0.38 eV, but 19 missed by over 1 eV, and the worst by 3.9 eV. Sorted afterwards, those with a face that is said to be made neutral by a partly filled plane, or with a warning of a field, did no better than predicting no change, and those with a gap of over 6 eV were about 1.2 eV off. The work and the dipole are unchecked. About a fifth of the library was added after this comparison: most of its magnets, ordered alloys and semimetals, every crystal of over 24 atoms, and those with Pr, Nd or a noble gas.", "properties": {"valence offset": {"bar": "missed, with a mean error in a change of 0.92 eV, against a bar of 0.35 and 1.76 for predicting no change", "least_change_taken_as_resolved": "0.95 eV"}, "conduction offset": {"bar": "missed, with a mean error in a change of 0.70 eV, against a bar of 0.35 and 1.42 for predicting no change", "least_change_taken_as_resolved": "0.95 eV"}}}, "known_limit": "Our DFT code often warns that a k-mesh, which is shifted off Γ, lacks the crystal's symmetry. For 107 bulk crystals with that warning, the HSE06 gaps were within 0.1 eV of VASP's. Its effect on the slabs is untested.", "warnings": ["Nothing tests how far the two crystals would react in time, or whether this interface could be grown. Other faces, endings or oxygen contents can give very different values."], "caution": "Some of these results are doubtful; see the notes after them.", "substrate": {"formula": "CeO2", "space_group": "Fm-3m", "lattice_lengths_A": [5.422, 5.422, 5.422], "face": "(111)", "cells_in_the_ending": 1, "outer_planes_before_relaxing": "O, Ce at 0.8 Å, O at 1.6 Å", "on_the_relaxed_bare_face": "each element's outermost atom lies at a depth of 0.0 Å for O and 0.8 Å for Ce", "hse06_gap_eV": 3.48, "r2scan_rvv10_gap_without_spin_orbit_coupling_eV": 2.23, "spin_orbit_coupling_included": true, "bare_ionisation_energy_eV": 7.22, "bare_electron_affinity_eV": 3.74}, "film": {"formula": "BaCu2O2", "space_group": "I4_1/amd", "lattice_lengths_A": [5.693, 5.693, 10.027], "face": "(112)", "cells_in_the_ending": 1, "outer_planes_before_relaxing": "CuO₂, Ba₂Cu₂ at 1.6 Å (the cut goes through a plane of Cu₂O₄, and leaves it partly filled, with CuO₂)", "on_the_relaxed_bare_face": "each element's outermost atom lies at a depth of 0.0 Å for Cu, 0.1 Å for O and 1.2 Å for Ba", "note": "The lattice lengths are the unstrained crystal's, and the bare levels the strained film's.", "hse06_gap_eV": 2.58, "r2scan_rvv10_gap_without_spin_orbit_coupling_eV": 1.58, "spin_orbit_coupling_included": true, "bare_ionisation_energy_eV": 5.67, "bare_electron_affinity_eV": 3.08}, "fit": "1 cell of BaCu₂O₂(112) on 4 of CeO₂(111), with [11-1] along [1-21], in 50.9 Å² and 132 atoms; the film is strained by +3.3% and −4.8% in the plane and +0.8% along its normal", "values": {"valence_offset_eV": 1.74, "conduction_offset_eV": 0.85, "work_of_separation_J_per_m2": 1.41, "shortest_distance_across_A": 1.78, "interface_dipole_eV": 0.19, "alignment": "staggered (type II), with the lower conduction edge in CeO₂ and the higher valence edge in BaCu₂O₂"}, "standard_errors": {}, "definitions": {"valence_offset_eV": "The film's valence edge less the substrate's.", "conduction_offset_eV": "The film's conduction edge less the substrate's.", "work_of_separation_J_per_m2": "The energy to part the interface into two relaxed slabs, with the film still strained.", "shortest_distance_across_A": "The shortest distance between an atom of the substrate and one of the film.", "interface_dipole_eV": "How far joining raises the film's levels against the substrate's, from where a common vacuum level puts them."}, "search": ["the learned potential PET-MAD, with D3's dispersion, relaxed 32 placings, and has a work of separation of 1.62 J/m² for this one", "CeO₂ ends, before relaxing and in one cell of its face, in O, Ce at 0.8 Å, O at 1.6 Å", "BaCu₂O₂ ends, before relaxing and in one cell of its face, in CuO₂, Ba₂Cu₂ at 1.6 Å (the cut goes through a plane of Cu₂O₄, and leaves it partly filled, with CuO₂)"], "other_endings": [], "bonding": "shortest distance across 1.78 Å (Cu–O, the film's atom first); contacts within 1.17 times their covalent radii and 0.7 Å of both atoms' shortest: Cu–O 2.0 per nm² at 1.78 Å, O–Ce 3.9 per nm² at 2.19–2.24 Å, Ba–O 3.9 per nm² at 2.66–2.67 Å", "structure": {"cell_A": [[0.0, 6.641, 0.0], [-7.668, 0.0, 0.0], [0.0, 0.0, 50.4]], "symbols": "O Ce O O Ce O O Ce O O Ce O O Ce O O Ce O O Ce O O Ce O O Ce O O Ce O O Ce O O Ce O O Ce O O Ce O O Ce O O Ce O O Ce O O Ce O O Ce O O Ce O O Ce O O Ce O O Ce O O Ce O O Cu O Ba Ba Cu Cu O O Cu Cu O O Ba Ba Cu Cu O O Cu Cu O O Ba Ba Cu Cu O O Cu Cu O O Ba Ba Cu Cu O O Cu Cu O O Ba Ba Cu Cu O O Cu Cu O O Ba Ba Cu Cu O Cu O", "substrate_atoms": 72, "positions_from_the_learned_potential_A": [[-3.83, 0.0, 6.58], [-1.92, 1.11, 7.33], [-3.83, 2.21, 8.13], [-1.92, 1.11, 9.65], [-3.84, 2.22, 10.45], [-3.83, 6.64, 11.22], [-3.83, 2.21, 12.79], [-3.83, 0.0, 13.57], [-1.92, 1.11, 14.35], [-3.83, 0.0, 15.92], [-1.92, 1.11, 16.7], [-3.83, 2.21, 17.48], [-1.94, 1.08, 19.03], [-3.83, 2.23, 19.77], [-3.83, 6.59, 20.66], [-3.86, 2.26, 22.11], [-3.82, 6.62, 22.86], [-2.06, 1.06, 23.6], [-5.75, 3.32, 6.58], [-3.83, 4.43, 7.33], [-5.75, 5.54, 8.13], [-3.83, 4.43, 9.65], [-5.75, 5.54, 10.45], [-5.75, 3.32, 11.22], [-5.75, 5.53, 12.79], [-5.75, 3.32, 13.57], [-3.83, 4.43, 14.35], [-5.75, 3.32, 15.92], [-3.83, 4.43, 16.7], [-5.75, 5.53, 17.48], [-3.83, 4.44, 19.05], [-5.78, 5.53, 19.83], [-5.76, 3.31, 20.57], [-5.94, 5.45, 22.24], [-5.63, 3.28, 22.97], [-3.84, 4.53, 23.7], [-7.66, 0.0, 6.58], [-5.75, 1.11, 7.33], [-7.67, 2.21, 8.13], [-5.75, 1.11, 9.65], [-0.0, 2.22, 10.45], [-7.67, 6.64, 11.22], [0.0, 2.21, 12.79], [-0.0, 0.0, 13.57], [-5.75, 1.11, 14.35], [-0.0, 0.0, 15.92], [-5.75, 1.11, 16.7], [0.0, 2.21, 17.48], [-5.73, 1.08, 19.04], [-0.0, 2.23, 19.81], [-0.01, 0.12, 20.63], [-7.64, 2.36, 22.37], [-0.04, 0.16, 22.98], [-5.57, 1.03, 23.78], [-1.91, 3.32, 6.58], [-7.67, 4.43, 7.33], [-1.92, 5.54, 8.13], [-7.67, 4.43, 9.65], [-1.92, 5.54, 10.45], [-1.92, 3.32, 11.22], [-1.92, 5.53, 12.79], [-1.92, 3.32, 13.57], [0.0, 4.43, 14.35], [-1.92, 3.32, 15.92], [0.0, 4.43, 16.7], [-1.92, 5.53, 17.48], [-0.0, 4.47, 19.06], [-1.89, 5.51, 19.82], [-1.91, 3.28, 20.58], [-1.73, 5.43, 22.24], [-2.01, 3.26, 23.03], [-1.69, 3.53, 25.12], [-2.08, 5.43, 43.65], [-3.2, 4.06, 43.82], [-4.12, 2.52, 43.73], [-2.4, 0.99, 42.64], [-0.21, 4.48, 42.35], [-4.27, 5.1, 42.07], [-5.1, 2.84, 42.28], [-5.99, 3.03, 40.69], [-3.91, 6.33, 40.7], [-6.94, 1.47, 40.71], [-2.7, 4.93, 40.27], [-0.11, 6.49, 40.76], [-1.93, 3.24, 40.67], [-5.83, 5.15, 39.17], [-3.87, 1.83, 39.21], [-0.96, 3.37, 39.15], [-1.07, 0.09, 39.21], [-1.97, 0.38, 37.64], [-0.06, 3.67, 37.6], [-2.91, 5.44, 37.57], [-6.73, 2.12, 37.58], [-3.83, 3.86, 37.51], [-5.75, 0.58, 37.56], [-1.94, 2.48, 35.99], [-0.03, 5.8, 36.0], [-4.82, 0.82, 36.0], [-4.82, 4.13, 35.99], [-5.81, 4.41, 34.47], [-3.89, 1.06, 34.44], [-6.74, 2.84, 34.41], [-2.9, 6.16, 34.41], [-7.66, 1.26, 34.35], [-1.91, 4.61, 34.39], [-5.77, 6.51, 32.82], [-3.86, 3.2, 32.84], [-0.99, 4.86, 32.83], [-0.99, 1.53, 32.83], [-1.97, 1.81, 31.31], [-0.06, 5.1, 31.28], [-2.91, 0.24, 31.24], [-6.73, 3.56, 31.25], [-3.83, 5.3, 31.19], [-5.75, 2.01, 31.23], [-1.95, 3.85, 29.63], [-0.02, 0.53, 29.66], [-4.87, 2.3, 29.64], [-4.8, 5.54, 29.66], [-5.79, 5.8, 28.17], [-3.92, 2.51, 28.09], [-6.66, 4.19, 28.17], [-3.04, 0.92, 28.17], [-7.62, 2.62, 28.13], [-2.1, 6.01, 28.2], [-5.9, 1.2, 26.37], [-3.81, 4.46, 26.32], [-1.16, 6.25, 26.67], [-0.84, 3.04, 26.6], [-0.13, 6.44, 25.21], [-7.03, 4.8, 25.37], [-5.91, 3.42, 25.17]], "relaxed_positions_A": [[-3.83, 0.0, 6.58], [-1.92, 1.11, 7.33], [-3.83, 2.21, 8.13], [-1.92, 1.11, 9.65], [-3.84, 2.22, 10.45], [-3.83, 6.64, 11.22], [-3.83, 2.21, 12.79], [-3.83, 0.0, 13.57], [-1.92, 1.11, 14.35], [-3.83, 0.0, 15.92], [-1.92, 1.11, 16.7], [-3.83, 2.21, 17.48], [-1.93, 1.09, 19.03], [-3.83, 2.23, 19.8], [-3.83, 6.59, 20.65], [-3.86, 2.25, 22.11], [-3.82, 6.62, 22.87], [-2.05, 1.07, 23.59], [-5.75, 3.32, 6.58], [-3.83, 4.43, 7.33], [-5.75, 5.54, 8.13], [-3.83, 4.43, 9.65], [-5.75, 5.54, 10.45], [-5.75, 3.32, 11.22], [-5.75, 5.53, 12.79], [-5.75, 3.32, 13.57], [-3.83, 4.43, 14.35], [-5.75, 3.32, 15.92], [-3.83, 4.43, 16.7], [-5.75, 5.53, 17.48], [-3.83, 4.44, 19.04], [-5.77, 5.53, 19.85], [-5.75, 3.31, 20.56], [-5.93, 5.46, 22.2], [-5.63, 3.29, 22.99], [-3.84, 4.54, 23.71], [-7.66, 0.0, 6.58], [-5.75, 1.11, 7.33], [-7.67, 2.21, 8.13], [-5.75, 1.11, 9.65], [-0.0, 2.22, 10.45], [-7.67, 6.64, 11.22], [0.0, 2.21, 12.79], [0.0, 0.0, 13.57], [-5.75, 1.11, 14.35], [0.0, 0.0, 15.92], [-5.75, 1.11, 16.7], [0.0, 2.21, 17.48], [-5.74, 1.09, 19.04], [-0.0, 2.23, 19.83], [-0.01, 0.12, 20.62], [-7.64, 2.36, 22.34], [-0.02, 0.16, 23.0], [-5.57, 1.01, 23.78], [-1.91, 3.32, 6.58], [-7.67, 4.43, 7.33], [-1.92, 5.54, 8.13], [-7.67, 4.43, 9.65], [-1.92, 5.54, 10.45], [-1.92, 3.32, 11.22], [-1.92, 5.53, 12.79], [-1.92, 3.32, 13.57], [0.0, 4.43, 14.35], [-1.92, 3.32, 15.92], [0.0, 4.43, 16.7], [-1.92, 5.53, 17.48], [-0.0, 4.46, 19.06], [-1.89, 5.52, 19.84], [-1.91, 3.3, 20.57], [-1.72, 5.44, 22.22], [-2.01, 3.27, 23.03], [-1.65, 3.55, 25.11], [-2.11, 5.38, 43.63], [-3.23, 4.0, 43.8], [-4.15, 2.47, 43.72], [-2.43, 0.94, 42.62], [-0.24, 4.42, 42.33], [-4.3, 5.04, 42.05], [-5.13, 2.79, 42.26], [-6.02, 2.97, 40.68], [-3.94, 6.28, 40.68], [-6.97, 1.42, 40.69], [-2.73, 4.87, 40.25], [-0.14, 6.44, 40.75], [-1.96, 3.18, 40.66], [-5.86, 5.1, 39.15], [-3.9, 1.77, 39.19], [-0.99, 3.32, 39.14], [-1.1, 0.03, 39.2], [-2.0, 0.32, 37.62], [-0.09, 3.61, 37.59], [-2.94, 5.39, 37.55], [-6.76, 2.07, 37.56], [-3.86, 3.81, 37.49], [-5.78, 0.52, 37.54], [-1.97, 2.42, 35.97], [-0.06, 5.75, 35.99], [-4.85, 0.76, 35.98], [-4.85, 4.08, 35.98], [-5.84, 4.36, 34.46], [-3.92, 1.01, 34.42], [-6.77, 2.78, 34.39], [-2.93, 6.1, 34.4], [-7.69, 1.2, 34.33], [-1.94, 4.56, 34.38], [-5.8, 6.46, 32.81], [-3.89, 3.15, 32.82], [-1.02, 4.8, 32.82], [-1.02, 1.48, 32.81], [-2.0, 1.75, 31.3], [-0.09, 5.04, 31.26], [-2.94, 0.18, 31.23], [-6.76, 3.5, 31.23], [-3.86, 5.24, 31.17], [-5.78, 1.96, 31.21], [-1.98, 3.82, 29.66], [-0.05, 0.49, 29.68], [-4.89, 2.24, 29.64], [-4.83, 5.49, 29.64], [-5.81, 5.75, 28.12], [-3.95, 2.47, 28.07], [-6.7, 4.16, 28.14], [-3.06, 0.88, 28.14], [-7.64, 2.57, 28.13], [-2.14, 5.96, 28.15], [-5.89, 1.18, 26.42], [-3.82, 4.44, 26.38], [-1.19, 6.27, 26.65], [-0.87, 2.98, 26.6], [-0.13, 6.42, 25.2], [-7.08, 4.75, 25.41], [-5.93, 3.38, 25.16]], "largest_force_eV_per_A": 0.067}, "notes_on_the_results": {"warnings": ["BaCu₂O₂'s bare levels, and so the dipole, are those of its partly filled plane, and may be far from a real surface's. So may the line-up, where the crystals hardly bond.", "The joined cell has rearranged, moving an atom of O in CeO₂ by 2.3 Å, and another search could end elsewhere.", "The crystals have begun to react or mix, and the values include that. These atoms have lost at least half of their shortest bonds to their own crystal, and are bonded to the other: 1 O of CeO₂ (from Ce to Cu)."]}, "run_times": ["structure search with the learned potential PET-MAD and D3 (132 atoms): 277 s on 16 vCPUs (AMD EPYC).", "r²SCAN+rVV10 potentials and edges of a bulk crystal in our DFT code (3 atoms): 14 s on 16 vCPUs (AMD EPYC).", "HSE06 band edges of a bulk crystal in our DFT code (3 atoms): 74 s on 16 vCPUs (AMD EPYC).", "r²SCAN+rVV10 potentials and edges of a bulk crystal in our DFT code (10 atoms): 6 s on 16 vCPUs (AMD EPYC).", "HSE06 band edges of a bulk crystal in our DFT code (10 atoms): 7 s on 16 vCPUs (AMD EPYC).", "r²SCAN+rVV10 relaxation of a slab in our DFT code, 3 runs (72 to 132 atoms): 285 to 9,787 s each on 16 vCPUs (AMD EPYC, Intel Xeon).", "r²SCAN+rVV10 single point of a slab in our DFT code, 2 runs (72 to 132 atoms): 209 to 4,949 s each on 16 vCPUs (AMD EPYC, Intel Xeon).", "r²SCAN+rVV10 relaxation of a slab in our DFT code (60 atoms): 110 s on 16 vCPUs (Intel Xeon).", "r²SCAN+rVV10 single point of a slab in our DFT code (60 atoms): 74 s on 16 vCPUs (Intel Xeon)."]}